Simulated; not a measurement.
{"series": "Adsorption of AlMe3 on anatase TiO₂(001)", "what_changes": "how the surface is ended", "about": "These values are gathered from the members' own records, and the series may have further members that aren't given here. A pair of members is compared in the methods that have both. The methods disagree on it if two put it in opposite orders, each by more than any stated margin, and it's otherwise too close to tell if one is within that margin. Signs are counted likewise. A percentage is null where the mean size is within the margin. Agreement between methods doesn't show that they're right.", "quantities": [{"quantity": "adsorption energy, in eV", "methods_and_checks": ["Plane-wave PAW DFT, with one adsorbate in a periodic slab's cell. A learned potential proposed the poses, r²SCAN+rVV10 relaxed the best, and the other functionals took its lowest structure, which they relaxed again on metals and left as it was elsewhere, so another form may be lower in them. Each value is for the lowest structure found in which the adsorbate stays whole, counted from the clean slab and the free adsorbate, and is negative for binding. A member that reacted in every start, or in effect in its lowest structure, is missing. Reactions weren't searched for and no barrier was calculated, so a member with no remark on a lower product may be only metastable too. Members can also differ in their cell, as each one's coverage shows, and unlike surfaces in their slab's thickness and in how fully they're ended."], "members": [{"member": "bare anatase TiO₂(001)", "note": "0.8 per nm²; C bonded to the surface's Ti at 2.15 Å, with 1 Ti–O bond of the slab opened; counted from a metastable form of the clean slab; counted from the monomer, though its vapour can be largely dimers; the search also met a lower product of a reaction, at -4.05 eV in r²SCAN+rVV10; its class is unchecked against measurements", "r²SCAN+rVV10": -2.48, "rev-vdW-DF2": -2.12, "RPBE-D3": -2.13, "HSE06-D3": -2.73, "ωB97M-V": -2.47}, {"member": "fluorinated anatase TiO₂(001), with 4.7 terminal F per nm²", "note": "0.8 per nm²; C bonded to the surface's Ti at 2.29 Å; counted from the monomer, though its vapour can be largely dimers; the search also met a lower product of a reaction, at -3.07 eV in r²SCAN+rVV10; that product may have a partly filled band, so its energy may depend more than usual on the coverage; its class is unchecked against measurements; its own record has a doubt", "r²SCAN+rVV10": -1.48, "rev-vdW-DF2": -1.11, "RPBE-D3": -1.07, "HSE06-D3": -1.43, "ωB97M-V": -1.41}, {"member": "hydroxylated anatase TiO₂(001), with 4.7 terminal OH per nm²", "note": "0.8 per nm²; Al bonded to the surface's O at 1.93 Å; counted from the monomer, though its vapour can be largely dimers; the search also met a lower product of a reaction, at -2.45 eV in r²SCAN+rVV10; that product may have a partly filled band, so its energy may depend more than usual on the coverage; its class is unchecked against measurements; its own record has a doubt", "r²SCAN+rVV10": -1.37, "rev-vdW-DF2": -1.16, "RPBE-D3": -1.17, "HSE06-D3": -1.46, "ωB97M-V": -1.34}], "agreement": {"margin": 0.05, "all methods": {"on_each_member's_sign": {"agree": 3, "disagree": 0}, "on_each_pair's_order": {"agree": 2, "disagree": 1}}, "rev-vdW-DF2 against r²SCAN+rVV10": {"on_each_member's_sign": {"agree": 3, "disagree": 0}, "on_each_pair's_order": {"agree": 2, "disagree": 0, "too_close_to_tell": 1}, "mean_difference": 0.313, "mean_absolute_difference_as_percent_of_the_mean_size": 17.6, "mean_absolute_difference_in_changes_between_members_as_percent_of_their_mean_size": 14.4}, "RPBE-D3 against r²SCAN+rVV10": {"on_each_member's_sign": {"agree": 3, "disagree": 0}, "on_each_pair's_order": {"agree": 2, "disagree": 1}, "mean_difference": 0.32, "mean_absolute_difference_as_percent_of_the_mean_size": 18.0, "mean_absolute_difference_in_changes_between_members_as_percent_of_their_mean_size": 18.9}, "HSE06-D3 against r²SCAN+rVV10": {"on_each_member's_sign": {"agree": 3, "disagree": 0}, "on_each_pair's_order": {"agree": 2, "disagree": 0, "too_close_to_tell": 1}, "mean_difference": -0.0967, "mean_absolute_difference_as_percent_of_the_mean_size": 7.3, "mean_absolute_difference_in_changes_between_members_as_percent_of_their_mean_size": 27.0}, "ωB97M-V against r²SCAN+rVV10": {"on_each_member's_sign": {"agree": 3, "disagree": 0}, "on_each_pair's_order": {"agree": 3, "disagree": 0}, "mean_difference": 0.0367, "mean_absolute_difference_as_percent_of_the_mean_size": 2.1, "mean_absolute_difference_in_changes_between_members_as_percent_of_their_mean_size": 5.4}}}]}